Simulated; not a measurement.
{"material": "Fd-3m La₂Zr₂O₇(110) on Pm-3m Sr₃BiN(110)", "family": "junctions of semiconductors and insulators", "design": {"substrate": "Sr3BiN", "film": "La2Zr2O7", "fit": 1}, "method": "One abrupt interface between two stoichiometric slabs in vacuum, at 0 K, with the film strained to the substrate. Indices are on the axes of each space group's standard setting. Each crystal was relaxed beforehand in r²SCAN+rVV10 in VASP. The learned potential PET-MAD ranked its faces and endings, and with D3 chose the arrangement, and but for magnetic metals and some other magnets set the film's thinning and inner displacements and each slab's far face, which DFT holds as they are. r²SCAN+rVV10 in our DFT code (PAW, 480 eV, dipole correction) relaxed up to 6 Å on each side of the interface, and the same atoms of each slab alone, for up to three pairs of endings. The values are those of the pair with the highest work of separation less the cost of its two cuts, which is the potential's less what the bare slabs gain in DFT. Band edges are those of the unstrained bulk crystals in HSE06, plus any spin–orbit shift, lined up by the atoms' potentials in each slab's middle, and followed to the interface along any field there. The spin–orbit shifts of Sr₃BiN are HSE06's own, on that build. They're how far the whole zone's edges move, against the mean potential, when the coupling is turned on. The spin–orbit shifts of La₂Zr₂O₇ are from r²SCAN in VASP.", "check_against_measurements": {"summary": "The valence offsets were compared with published measurements on 103 pairs, whatever face was measured, and the conduction offsets on 40, many of them derived from measured gaps. They were 0.91 and 0.93 eV off (root mean square). Half of the valence offsets were within 0.38 eV, but 19 missed by over 1 eV, and the worst by 3.9 eV. Sorted afterwards, those with a face that is said to be made neutral by a partly filled plane, or with a warning of a field, did no better than predicting no change, and those with a gap of over 6 eV were about 1.2 eV off. The work and the dipole are unchecked. About a fifth of the library was added after this comparison: most of its magnets, ordered alloys and semimetals, every crystal of over 24 atoms, and those with Pr, Nd or a noble gas.", "properties": {"valence offset": {"bar": "missed, with a mean error in a change of 0.92 eV, against a bar of 0.35 and 1.76 for predicting no change", "least_change_taken_as_resolved": "0.95 eV"}, "conduction offset": {"bar": "missed, with a mean error in a change of 0.70 eV, against a bar of 0.35 and 1.42 for predicting no change", "least_change_taken_as_resolved": "0.95 eV"}}}, "known_limit": "Our DFT code often warns that a k-mesh, which is shifted off Γ, lacks the crystal's symmetry. For 107 bulk crystals with that warning, the HSE06 gaps were within 0.1 eV of VASP's. Its effect on the slabs is untested.", "warnings": ["Nothing tests how far the two crystals would react in time, or whether this interface could be grown. Other faces, endings or oxygen contents can give very different values."], "caution": "Some of these results are doubtful; see the notes after them.", "substrate": {"formula": "Sr3BiN", "space_group": "Pm-3m", "lattice_lengths_A": [5.209, 5.209, 5.209], "face": "(110)", "cells_in_the_ending": 1, "outer_planes_before_relaxing": "Sr, SrBiN at 1.8 Å (the cut goes through a plane of Sr₂, and leaves it partly filled, with Sr)", "on_the_relaxed_bare_face": "each element's outermost atom lies at a depth of 0.0 Å for Sr, 1.4 Å for N and 1.5 Å for Bi", "hse06_gap_eV": 0.58, "r2scan_rvv10_gap_without_spin_orbit_coupling_eV": 0.55, "spin_orbit_coupling_included": true, "bare_ionisation_energy_eV": 1.77, "bare_electron_affinity_eV": 1.19}, "film": {"formula": "La2Zr2O7", "space_group": "Fd-3m", "lattice_lengths_A": [10.784, 10.784, 10.784], "face": "(110)", "cells_in_the_ending": 1, "outer_planes_before_relaxing": "O₂, LaZr at 0.3 Å, O₂ at 0.7 Å, La₂Zr₂O₆ at 2.2 Å (the cut goes through a plane of O₄, and leaves it partly filled, with O₂)", "on_the_relaxed_bare_face": "each element's outermost atom lies at a depth of 0.0 Å for O, 0.2 Å for La and 0.4 Å for Zr", "note": "The lattice lengths are the unstrained crystal's, and the bare levels the strained film's.", "hse06_gap_eV": 5.55, "r2scan_rvv10_gap_without_spin_orbit_coupling_eV": 4.49, "spin_orbit_coupling_included": true, "bare_ionisation_energy_eV": 6.58, "bare_electron_affinity_eV": 1.03}, "fit": "1 cell of La₂Zr₂O₇(110) on 2 of Sr₃BiN(110), with [1-10] along [1-10], in 76.7 Å² and 170 atoms; the film is strained by −3.4% and −3.4% in the plane and +2.9% along its normal", "values": {"valence_offset_eV": -4.26, "conduction_offset_eV": 0.71, "work_of_separation_J_per_m2": 0.82, "shortest_distance_across_A": 2.29, "interface_dipole_eV": 0.55, "alignment": "straddling (type I), with the lower conduction edge in Sr₃BiN and the higher valence edge in Sr₃BiN"}, "standard_errors": {}, "definitions": {"valence_offset_eV": "The film's valence edge less the substrate's.", "conduction_offset_eV": "The film's conduction edge less the substrate's.", "work_of_separation_J_per_m2": "The energy to part the interface into two relaxed slabs, with the film still strained.", "shortest_distance_across_A": "The shortest distance between an atom of the substrate and one of the film.", "interface_dipole_eV": "How far joining raises the film's levels against the substrate's, from where a common vacuum level puts them."}, "search": ["the learned potential PET-MAD, with D3's dispersion, relaxed 32 placings, and has a work of separation of 0.81 J/m² for this one", "Sr₃BiN ends, before relaxing and in one cell of its face, in Sr, SrBiN at 1.8 Å (the cut goes through a plane of Sr₂, and leaves it partly filled, with Sr)", "La₂Zr₂O₇ ends, before relaxing and in one cell of its face, in O₂, LaZr at 0.3 Å, O₂ at 0.7 Å, La₂Zr₂O₆ at 2.2 Å (the cut goes through a plane of O₄, and leaves it partly filled, with O₂)"], "other_endings": [], "bonding": "shortest distance across 2.29 Å (La–N, the film's atom first); contacts within 1.17 times their covalent radii and 0.7 Å of both atoms' shortest: La–N 1.3 per nm² at 2.29 Å, O–Sr 7.8 per nm² at 2.45–3.04 Å, Zr–Sr 1.3 per nm² at 3.15 Å, Zr–Bi 1.3 per nm² at 3.34 Å", "structure": {"cell_A": [[0.0, 7.367, 0.0], [-10.418, 0.0, 0.0], [0.0, 0.0, 56.0]], "symbols": "Sr Sr Bi N Sr Sr Sr Bi N Sr Sr Sr Bi N Sr Sr Sr Bi N Sr Sr Sr Bi N Sr Sr Sr Bi N Sr Sr Sr Bi N Sr Sr Sr Bi N Sr Sr Sr Bi N Sr Sr Sr Bi N Sr Sr Sr Bi N Sr Sr Sr Bi N Sr O O La Zr O O La La Zr Zr O O O O O O O O O O La La Zr Zr O O O O La La Zr Zr O O O O O O O O O O La La Zr Zr O O O O La La Zr Zr O O O O O O O O O O La La Zr Zr O O O O La La Zr Zr O O O O O O O O O O La La Zr Zr O O O O La La Zr Zr O O O O O O O O La Zr O O", "substrate_atoms": 60, "positions_from_the_learned_potential_A": [[-2.6, 2.09, 6.78], [-5.21, 7.15, 8.11], [-5.21, 3.57, 8.31], [-2.61, 0.22, 8.18], [-2.6, 5.4, 9.84], [-2.6, 1.71, 10.19], [-5.21, 3.68, 11.87], [-5.21, 0.0, 11.87], [-2.6, 3.68, 11.87], [-2.6, 1.84, 13.71], [-2.6, 5.53, 13.71], [-5.21, 0.0, 15.55], [-5.21, 3.68, 15.55], [-2.6, 0.0, 15.55], [-2.6, 5.53, 17.4], [-2.6, 1.84, 17.4], [-5.21, 3.68, 19.24], [-5.21, 0.0, 19.24], [-2.6, 3.68, 19.24], [-2.6, 1.84, 21.08], [-2.6, 5.53, 21.08], [-5.2, 7.33, 22.93], [-5.2, 3.64, 22.92], [-2.59, 7.32, 22.91], [-2.53, 5.48, 24.63], [-2.66, 1.75, 24.99], [-5.52, 3.86, 26.59], [-5.02, 7.24, 26.41], [-2.68, 3.48, 27.17], [-2.0, 5.8, 28.22], [-7.81, 2.09, 6.78], [-10.42, 7.15, 8.11], [-10.42, 3.57, 8.31], [-7.82, 0.22, 8.18], [-7.81, 5.4, 9.84], [-7.81, 1.71, 10.19], [0.0, 3.68, 11.87], [0.0, 0.0, 11.87], [-7.81, 3.68, 11.87], [-7.81, 1.84, 13.71], [-7.81, 5.53, 13.71], [0.0, 0.0, 15.55], [0.0, 3.68, 15.55], [-7.81, 0.0, 15.55], [-7.81, 5.53, 17.4], [-7.81, 1.84, 17.4], [0.0, 3.68, 19.24], [0.0, 0.0, 19.24], [-7.81, 3.68, 19.24], [-7.81, 1.84, 21.08], [-7.81, 5.53, 21.08], [-0.01, 0.1, 22.87], [-0.07, 3.63, 22.87], [-7.8, 0.02, 22.84], [-8.01, 5.41, 24.56], [-7.72, 1.71, 24.9], [-10.31, 3.21, 26.76], [-10.32, 7.25, 26.28], [-7.98, 3.84, 26.44], [-7.91, 5.81, 28.18], [-5.74, 4.3, 49.21], [-5.74, 0.32, 49.22], [-4.22, 2.32, 49.03], [-4.63, 6.0, 48.85], [-3.12, 0.08, 48.6], [-3.12, 4.55, 48.59], [-7.07, 0.52, 47.18], [-7.06, 4.11, 47.17], [-1.84, 0.38, 47.04], [-1.84, 4.25, 47.03], [-5.37, 2.31, 47.14], [-8.25, 6.0, 47.04], [-0.86, 6.0, 47.2], [-1.91, 2.31, 47.62], [-5.29, 6.0, 47.0], [-8.62, 2.31, 47.06], [-3.14, 0.23, 45.52], [-0.52, 0.73, 45.44], [-0.53, 3.9, 45.43], [-3.14, 4.4, 45.52], [-9.57, 6.0, 45.19], [-4.57, 2.32, 45.01], [-4.44, 6.0, 45.08], [-9.6, 2.31, 45.22], [-5.72, 4.46, 44.76], [-8.3, 3.83, 44.75], [-8.3, 0.8, 44.74], [-5.72, 0.17, 44.75], [-1.81, 4.16, 43.16], [-1.81, 0.47, 43.16], [-7.02, 4.16, 43.16], [-7.02, 0.47, 43.16], [-0.46, 6.0, 43.16], [-3.16, 2.32, 43.16], [-6.13, 2.32, 43.16], [-7.92, 6.0, 43.16], [-0.03, 2.3, 43.16], [-3.59, 6.0, 43.16], [-8.3, 3.85, 41.52], [-5.74, 4.46, 41.53], [-5.74, 0.17, 41.53], [-8.31, 0.78, 41.53], [-4.42, 2.32, 41.2], [-9.63, 6.0, 41.2], [-9.63, 2.32, 41.2], [-4.42, 6.0, 41.2], [-0.53, 0.78, 40.87], [-3.09, 0.17, 40.87], [-3.1, 4.46, 40.87], [-0.53, 3.86, 40.87], [-7.02, 0.47, 39.24], [-7.02, 4.16, 39.24], [-1.81, 0.47, 39.24], [-1.81, 4.16, 39.24], [-5.67, 2.31, 39.24], [-8.37, 6.0, 39.24], [-0.92, 6.0, 39.24], [-2.71, 2.31, 39.24], [-5.24, 5.99, 39.24], [-8.8, 2.32, 39.24], [-3.09, 0.17, 37.6], [-0.53, 0.78, 37.61], [-0.53, 3.86, 37.6], [-3.1, 4.46, 37.6], [-9.62, 6.0, 37.28], [-4.42, 2.32, 37.27], [-4.42, 6.0, 37.27], [-9.63, 2.32, 37.28], [-5.74, 4.46, 36.95], [-8.3, 3.85, 36.95], [-8.3, 0.78, 36.94], [-5.74, 0.17, 36.95], [-1.81, 4.16, 35.31], [-1.81, 0.47, 35.31], [-7.02, 4.16, 35.31], [-7.02, 0.47, 35.31], [-0.46, 6.0, 35.31], [-3.16, 2.32, 35.31], [-6.13, 2.32, 35.31], [-7.92, 6.0, 35.32], [-0.03, 2.3, 35.31], [-3.59, 6.0, 35.31], [-8.3, 3.83, 33.72], [-5.72, 4.45, 33.7], [-5.72, 0.15, 33.74], [-8.34, 0.8, 33.75], [-4.56, 2.3, 33.43], [-9.53, 6.0, 33.3], [-9.62, 2.33, 33.25], [-4.44, 5.99, 33.39], [-0.52, 0.72, 32.92], [-3.14, 0.22, 32.89], [-3.12, 4.38, 33.01], [-0.5, 3.96, 33.01], [-7.08, 0.52, 31.49], [-6.97, 4.06, 31.42], [-1.88, 0.42, 31.38], [-1.86, 4.26, 31.49], [-5.38, 2.29, 31.3], [-8.33, 5.9, 31.31], [-0.97, 6.01, 30.99], [-1.82, 2.36, 30.74], [-5.29, 6.0, 31.5], [-8.64, 2.34, 31.44], [-3.16, 0.13, 29.75], [-3.21, 4.65, 30.01], [-3.7, 2.53, 29.04], [-4.85, 6.16, 29.54], [-5.85, 4.46, 29.04], [-6.42, 7.33, 29.4]], "relaxed_positions_A": [[-2.6, 2.09, 6.78], [-5.21, 7.15, 8.11], [-5.21, 3.57, 8.31], [-2.61, 0.22, 8.18], [-2.6, 5.4, 9.84], [-2.6, 1.71, 10.19], [-5.21, 3.68, 11.87], [-5.21, 0.0, 11.87], [-2.6, 3.68, 11.87], [-2.6, 1.84, 13.71], [-2.6, 5.53, 13.71], [-5.21, 0.0, 15.55], [-5.21, 3.68, 15.55], [-2.6, 0.0, 15.55], [-2.6, 5.53, 17.4], [-2.6, 1.84, 17.4], [-5.21, 3.68, 19.24], [-5.21, 0.0, 19.24], [-2.6, 3.68, 19.24], [-2.6, 1.84, 21.08], [-2.6, 5.53, 21.08], [-5.21, 7.34, 22.91], [-5.19, 3.64, 22.94], [-2.59, 7.33, 22.95], [-2.56, 5.5, 24.64], [-2.66, 1.74, 24.94], [-5.53, 3.83, 26.64], [-5.02, 7.26, 26.43], [-2.65, 3.53, 27.17], [-2.01, 5.82, 28.22], [-7.81, 2.09, 6.78], [-10.42, 7.15, 8.11], [-10.42, 3.57, 8.31], [-7.82, 0.22, 8.18], [-7.81, 5.4, 9.84], [-7.81, 1.71, 10.19], [0.0, 3.68, 11.87], [0.0, 0.0, 11.87], [-7.81, 3.68, 11.87], [-7.81, 1.84, 13.71], [-7.81, 5.53, 13.71], [0.0, 0.0, 15.55], [0.0, 3.68, 15.55], [-7.81, 0.0, 15.55], [-7.81, 5.53, 17.4], [-7.81, 1.84, 17.4], [0.0, 3.68, 19.24], [0.0, 0.0, 19.24], [-7.81, 3.68, 19.24], [-7.81, 1.84, 21.08], [-7.81, 5.53, 21.08], [-0.0, 0.08, 22.86], [-0.06, 3.62, 22.91], [-7.8, 0.02, 22.88], [-8.0, 5.41, 24.57], [-7.73, 1.71, 24.88], [-10.32, 3.26, 26.72], [-10.34, 7.28, 26.31], [-7.97, 3.9, 26.47], [-7.91, 5.85, 28.16], [-5.74, 4.3, 49.25], [-5.74, 0.31, 49.25], [-4.22, 2.32, 49.06], [-4.63, 5.99, 48.89], [-3.12, 0.08, 48.63], [-3.12, 4.54, 48.63], [-7.07, 0.51, 47.21], [-7.06, 4.11, 47.2], [-1.84, 0.38, 47.07], [-1.84, 4.24, 47.07], [-5.37, 2.31, 47.17], [-8.24, 5.99, 47.08], [-0.86, 5.99, 47.24], [-1.91, 2.31, 47.65], [-5.29, 5.99, 47.04], [-8.62, 2.31, 47.1], [-3.14, 0.23, 45.55], [-0.52, 0.73, 45.48], [-0.53, 3.89, 45.47], [-3.13, 4.4, 45.55], [-9.57, 5.99, 45.22], [-4.57, 2.31, 45.04], [-4.44, 5.99, 45.11], [-9.6, 2.31, 45.26], [-5.72, 4.46, 44.79], [-8.3, 3.82, 44.78], [-8.3, 0.8, 44.78], [-5.72, 0.16, 44.79], [-1.81, 4.15, 43.19], [-1.81, 0.47, 43.19], [-7.02, 4.15, 43.19], [-7.02, 0.47, 43.19], [-0.46, 5.99, 43.19], [-3.16, 2.31, 43.19], [-6.13, 2.31, 43.19], [-7.91, 5.99, 43.2], [-0.03, 2.3, 43.19], [-3.59, 6.0, 43.19], [-8.3, 3.85, 41.56], [-5.74, 4.46, 41.56], [-5.74, 0.17, 41.56], [-8.3, 0.77, 41.56], [-4.42, 2.31, 41.23], [-9.63, 5.99, 41.23], [-9.63, 2.31, 41.23], [-4.42, 5.99, 41.23], [-0.53, 0.77, 40.9], [-3.09, 0.16, 40.91], [-3.09, 4.45, 40.9], [-0.53, 3.85, 40.9], [-7.02, 0.47, 39.27], [-7.02, 4.15, 39.27], [-1.81, 0.47, 39.27], [-1.81, 4.15, 39.27], [-5.67, 2.31, 39.27], [-8.37, 6.0, 39.27], [-0.92, 6.0, 39.27], [-2.71, 2.31, 39.27], [-5.24, 5.98, 39.27], [-8.8, 2.32, 39.27], [-3.09, 0.16, 37.64], [-0.53, 0.78, 37.64], [-0.53, 3.85, 37.64], [-3.1, 4.45, 37.64], [-9.62, 5.99, 37.31], [-4.42, 2.31, 37.31], [-4.42, 5.99, 37.31], [-9.62, 2.31, 37.31], [-5.74, 4.45, 36.98], [-8.3, 3.85, 36.98], [-8.3, 0.77, 36.98], [-5.74, 0.17, 36.98], [-1.81, 4.15, 35.35], [-1.81, 0.47, 35.35], [-7.02, 4.15, 35.35], [-7.02, 0.47, 35.35], [-0.46, 5.99, 35.35], [-3.16, 2.31, 35.35], [-6.13, 2.31, 35.35], [-7.91, 5.99, 35.35], [-0.03, 2.3, 35.35], [-3.59, 6.0, 35.35], [-8.31, 3.82, 33.76], [-5.73, 4.46, 33.73], [-5.72, 0.15, 33.77], [-8.33, 0.79, 33.78], [-4.56, 2.3, 33.44], [-9.53, 5.97, 33.32], [-9.62, 2.32, 33.28], [-4.44, 5.98, 33.41], [-0.53, 0.7, 33.0], [-3.13, 0.22, 32.92], [-3.12, 4.36, 33.03], [-0.52, 3.95, 33.07], [-7.08, 0.51, 31.51], [-6.97, 4.06, 31.35], [-1.84, 0.41, 31.41], [-1.85, 4.24, 31.5], [-5.43, 2.28, 31.37], [-8.32, 5.9, 31.35], [-0.94, 6.0, 31.06], [-1.78, 2.35, 30.78], [-5.29, 6.0, 31.52], [-8.66, 2.33, 31.48], [-3.14, 0.11, 29.8], [-3.19, 4.65, 30.03], [-3.61, 2.52, 28.99], [-4.84, 6.17, 29.58], [-5.84, 4.48, 29.06], [-6.4, 7.32, 29.42]], "largest_force_eV_per_A": 0.071}, "notes_on_the_results": {"warnings": ["Sr₃BiN's bare levels, and so the dipole, are those of its partly filled plane, and may be far from a real surface's. So may the line-up, where the crystals hardly bond.", "In the slab of La₂Zr₂O₇, the elements' potentials have shifted from the bulk's by amounts that differ by 0.37 eV, and their mean places its edges.", "La₂Zr₂O₇'s bare levels, and so the dipole, are those of its partly filled plane, and may be far from a real surface's. So may the line-up, where the crystals hardly bond.", "The comparison with measurements had no search of the whole zone, and took every spin–orbit shift from r²SCAN, so it doesn't test how the edges of Sr₃BiN are found here."]}, "run_times": ["structure search with the learned potential PET-MAD and D3 (170 atoms): 508 s on 16 vCPUs (AMD EPYC).", "r²SCAN+rVV10 potentials and edges of a bulk crystal in our DFT code, 2 runs (5 to 22 atoms): 5 to 9 s each on 16 vCPUs (AMD EPYC).", "HSE06 band edges of a bulk crystal in our DFT code (5 atoms): 6 s on 16 vCPUs (AMD EPYC).", "HSE06 band edges of a bulk crystal in our DFT code (22 atoms): 13 s on 60 vCPUs (AMD EPYC).", "r²SCAN+rVV10 relaxation of a slab in our DFT code, 3 runs (60 to 170 atoms): 62 to 705 s each on 16 vCPUs (Intel Xeon).", "r²SCAN+rVV10 single point of a slab in our DFT code, 3 runs (60 to 170 atoms): 76 to 550 s each on 16 vCPUs (Intel Xeon).", "HSE06 band edges of Sr₃BiN, at listed points and over the zone, in our DFT code (5 atoms): 8 s on 16 vCPUs (AMD EPYC).", "HSE06 band edges of Sr₃BiN over the zone, without and with spin–orbit coupling, each started from r²SCAN, in our DFT code (5 atoms): 65 s on 16 vCPUs (Intel Xeon).", "HSE06 band edges of La₂Zr₂O₇, at listed points and over the zone, in our DFT code (22 atoms): 28 s on 16 vCPUs (AMD EPYC)."]}